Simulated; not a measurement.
{"formula": "La8CuGe5", "space_group": "I-4", "property": "plasma frequency and Fermi velocity", "method": {"name": "r²SCAN", "program": "The DFT code and BoltzTraP2 26.3.1", "known_error": "In our tests on 28 metals, its plasma frequencies missed the measured ones by 13% in the median and were mostly too high, most of all in the magnets Fe and FeSn, at 1.7 and 2.6 times the measured."}, "notes": ["BoltzTraP2 interpolated the bands from 192 irreducible k-points. The sums over the Fermi surface are at 300 K, without spin–orbit coupling. The plasma frequency is Drude's, unscreened. All electrons are taken to have one mean free path λ, which isn't calculated. Correlations that make electrons heavier are left out."], "values": {"plasma_frequency_eV": 0.95, "rms_fermi_velocity_1e5_m_per_s": 1.13, "resistivity_times_mean_free_path_1e-16_ohm_m2": 64.9, "lowest_plasma_frequency_eV": 0.67, "highest_plasma_frequency_eV": 1.06, "resistivity_times_mean_free_path_along_best_axis_1e-16_ohm_m2": 51.9, "resistivity_times_mean_free_path_along_worst_axis_1e-16_ohm_m2": 130}, "structure": {"cell": {"a": 9.275, "c": 9.496}, "sites": [["La", "8g", 0.0676, 0.3152, 0.9424], ["La", "8g", 0.0724, 0.1856, 0.3146], ["Cu", "2a", 0, 0, 0], ["Ge", "2c", 0, 0.5, 0.25], ["Ge", "8g", 0.1244, 0.2508, 0.6267]], "relaxed_in": "r²SCAN", "starting_structure": "a guess, made by putting other elements into a known structure and scaling its cell"}, "ground_state": {"method": "r²SCAN", "program": "dft", "energy_above_hull_meV_per_atom": 42, "magnetic_order": "none"}, "notes_on_the_results": {"notes": ["The plasma frequency is 1.06 eV in the ab plane and 0.67 along c, with a root mean square of 0.95. On their own k-mesh, these sums have 0.79 states per eV and atom at the Fermi level.", "The resistivity times λ is 51.9 × 10⁻¹⁶ Ω m² in the ab plane and 130 along c, with a harmonic mean of 64.9."]}, "run_times": {"this_property": ["r²SCAN single point with band energies, 5 runs (14 atoms, 108 k-points): from 18 s (bands at 32 k-points) to 96 s (bands at 320 k-points) on 16 vCPUs (AMD EPYC), summing to 4.8 min.", "BoltzTraP2, band interpolation and Boltzmann transport, 3 runs (14 atoms, 7 bands): from 2 s (32 irreducible k-points) to 2 s (192 irreducible k-points) on 4 vCPUs (Intel Xeon), summing to 6 s.", "Together these used 77 vCPU-minutes."]}}